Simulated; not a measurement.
{"property": "binding of a point defect to a dislocation", "host": "Nb", "host_structure": "bcc", "dislocation": "1/2⟨111⟩ screw dislocation", "burgers_vector": "1/2⟨111⟩, 2.83 Å long", "line": "⟨111⟩", "defect": "Re in place of Nb", "series": ["Substitutes for Nb, and its vacancy, at the 1/2⟨111⟩ screw dislocation in Nb, by defect", "Re in place of Nb at the dislocations of Nb, by dislocation", "Substitutional Re at the 1/2⟨111⟩ screw dislocation in bcc elements, by host"], "definition": "The defect's energy in the perfect crystal less that at its best place found at the core, each over the same cell without it, so that a positive value means attraction. The defect is defined by the atoms added and removed, and may take any shape.", "cell": "A periodic cell of 405 atoms, 8.5 Å long along the line, has two straight dislocations of opposite sign. Each lies 20 Å from the nearest other, and the cell was strained to cancel its mean normal stresses across the line, which leaves shear stresses of up to 0.1 GPa. One dislocation takes the defect.", "method": "Plane-wave PAW DFT in our DFT code, at 0 K, with no vibrations or spin–orbit coupling. Every run has a cutoff of 330 eV (the middle of its fade, and below the program's default for many elements) and Gaussian smearing of 0.25 eV. PBEsol relaxed the structures, at its own lattice. The values in r²SCAN and RPBE are single points on those, scaled to each one's own volume. Each supercell's energy follows our DFT code's search for lower electronic states, magnetic ones included. The reference is a perfect supercell of 216 atoms with the same length along the line. Forces are under 0.02 eV/Å, with the atoms over 11 Å across the line from the defect held, on a 1×1×2 k-mesh that is shifted by a quarter step. Half-shifted meshes of 2×2×7 and 3×3×7 in the two cells, run from the same moments with no new search, change PBEsol's binding by +0.02 eV, which is added to each method's value. They also decide between places within 0.08 eV.", "search": "At the core the learned potential PET-MAD made 31 relaxations, from unlike sites and from random leaps. DFT relaxed 5 structures: the lowest of those and some sites picked for their strain or bonding. The perfect crystal was searched likewise, with 1 in DFT.", "known_errors": "This kind of calculation narrowly missed its check against measurements. r²SCAN gave 9 of 13 bindings within a factor of 1.5 (median error 18%), while H in Al, N in Fe, O in Ta and Ag in Al were 36 to 70% too weak. Differences between like cases had 13 of 16 signs right, but a median error of 53%, where 50% was allowed. That covers only the hosts Al, Fe, Ni, Cu, Ag, Ta and W. In a test with embedded-atom potentials, this cell bound a vacancy 1% more strongly in W and 7% more strongly in Fe than a cell over twice as wide. In 5 DFT repeats, a line at least half as long again changed the binding by 0.015 eV (3%) on average. In 11 random cases, a search twice as wide and from another seed changed none by over 0.03 eV (3%). On nine bindings in Al, Cu, Mo and W, eight of them in smaller cells, r²SCAN in VASP differed by 0.012 eV (2%) on average, and by at most 0.035 eV (9%). On 27 in Al, Nb and Ta it differed by 0.029 eV (4%) on average, and most for Fe, whose moments differed too: by 0.12 eV (14%) in Ta, and by 0.23 eV in Nb, where our DFT code found no binding. In 58 tests of r²SCAN, PBEsol and RPBE on small cells, these settings gave forces within 0.5% of those at 600 eV with the default cores.", "doubts": ["Some of these results are doubtful; see the notes after them."], "binding_energy_eV": {"PBEsol": -0.05, "r²SCAN": -0.03, "RPBE": -0.03}, "agreement": "At least one is within 0.03 eV of zero, so the sign is unsure. They span 0.02 eV, or 55% of their mean size.", "by_place": {"about": "PBEsol's binding at each unlike place that it relaxed, on the relaxations' mesh, plus the finer meshes' change of the best place's binding. So the other rows can be 0.1 eV off.", "columns": ["x from the core's middle (Å)", "y", "the clean site's volume (% over the crystal's)", "nearest atoms", "binding (eV)"], "rows": [[1.5, 8.8, -0.6, "14 Nb at 2.70–3.32 Å", -0.05], [9.7, -9.7, 0.1, "14 Nb at 2.76–3.28 Å", -0.01, "between the dislocations"], [-5.3, -2.9, 0.3, "14 Nb at 2.72–3.34 Å", -0.11], [-2.6, 1.8, 0.8, "12 Nb at 2.70–3.28 Å", -0.25], [-1.2, -0.6, 2.8, "12 Nb at 2.67–3.32 Å", -0.42]]}, "structures_in_PBEsol": {"about": "Of the main states. Atoms are given in Å from the guest, with z along the line, and at the core y normal to {110}. The crystal's nearest neighbours are 2.83 Å apart. A Löwdin charge depends on its basis, and suits only a comparison of the two places.", "clean_core": {"atoms_unlike_the_crystal's_by_common_neighbour_analysis_in_2.83_ang_of_line": {"other": 3}}, "at_the_core": {"ang_from_the_core's_middle": 8.9, "clean_site's_Voronoi_volume_percent_over_the_crystal's": -0.6, "nearest_atoms": "14 Nb at 2.70–3.32 Å", "ang_off_its_site": 0.0, "host_atoms_that_moved_over_0.3_bonds": 0, "Lowdin_charge_e": 0.16, "moment_added_to_the_cell_muB": 0.0, "atoms": ["Re 0.00 0.00 0.00", "Nb 2.58 -0.01 0.80", "Nb -2.58 0.00 -0.78", "Nb 0.01 0.00 2.79", "Nb -0.01 0.00 -2.79", "Nb 1.28 2.30 -1.00", "Nb -1.29 2.30 1.00", "Nb -1.28 -2.30 1.01", "Nb 1.28 -2.31 -1.02", "Nb -1.31 -2.33 -1.80", "Nb 1.31 -2.34 1.79", "Nb 1.31 2.33 1.82", "Nb -1.31 2.33 -1.82", "Nb 2.61 -0.01 -2.03", "Nb -2.61 0.00 2.05"]}, "in_the_perfect_crystal": {"nearest_atoms": "14 Nb at 2.78–3.27 Å", "ang_off_its_site": 0.0, "host_atoms_that_moved_over_0.3_bonds": 0, "Lowdin_charge_e": 0.16, "moment_added_to_the_cell_muB": 0.0, "atoms": ["Re 0.00 0.00 0.00", "Nb -1.31 -2.27 0.93", "Nb 1.31 2.27 -0.93", "Nb -2.62 0.00 -0.93", "Nb -1.31 2.27 0.93", "Nb 2.62 0.00 0.93", "Nb 1.31 -2.27 -0.93", "Nb 0.00 0.00 2.78", "Nb 0.00 0.00 -2.78", "Nb -1.33 -2.31 -1.89", "Nb 1.33 2.31 1.89", "Nb 1.33 -2.31 1.89", "Nb -1.33 2.31 -1.89", "Nb -2.66 0.00 1.89", "Nb 2.67 0.00 -1.89"]}}, "notes_on_the_results": {"doubts": ["The defect is hardly bound or is repelled, so the value is only that of the best place tried, 9 Å from the core's middle, and would tend to zero farther out."]}, "run_times": ["PBEsol relaxation of the host alone in the dipole's cell, with a search for lower electronic states, in our DFT code (405 atoms): 86 s on one H200.", "a search of a defect's sites and shapes, with the learned potential PET-MAD, 2 runs (216 to 405 atoms): 74 to 79 s each on 16 vCPUs (AMD EPYC, Intel Xeon).", "PBEsol relaxation of the defect in the dipole's cell, with a search for lower electronic states, in our DFT code, 5 runs (405 atoms): 79 to 82 s each on one H100.", "PBEsol single point of the host alone in the dipole's cell, on a finer mesh, in our DFT code (405 atoms): 27 s on one H200.", "PBEsol single point of the defect in the dipole's cell, on a finer mesh, in our DFT code, 2 runs (405 atoms): 31 s each on one H100.", "r²SCAN single point of the defect in the dipole's cell, with a search for lower electronic states, in our DFT code (405 atoms): 124 s on one H100.", "r²SCAN single point of the host alone in the dipole's cell, with a search for lower electronic states, in our DFT code (405 atoms): 124 s on one H100.", "RPBE single point of the defect in the dipole's cell, with a search for lower electronic states, in our DFT code (405 atoms): 73 s on one H100.", "RPBE single point of the host alone in the dipole's cell, with a search for lower electronic states, in our DFT code (405 atoms): 76 s on one H200.", "PBEsol relaxation of the host alone in the perfect supercell, with a search for lower electronic states, in our DFT code (216 atoms): 707 s on 16 vCPUs (AMD EPYC).", "PBEsol relaxation of the defect in the perfect supercell, with a search for lower electronic states, in our DFT code (216 atoms): 31 s on one H100.", "PBEsol single point of the host alone in the perfect supercell, on a finer mesh, in our DFT code (216 atoms): 22 s on one H200.", "PBEsol single point of the defect in the perfect supercell, on a finer mesh, in our DFT code (216 atoms): 20 s on one H100.", "r²SCAN single point of the defect in the perfect supercell, with a search for lower electronic states, in our DFT code (216 atoms): 42 s on one H100.", "r²SCAN single point of the host alone in the perfect supercell, with a search for lower electronic states, in our DFT code (216 atoms): 1,597 s on 16 vCPUs (AMD EPYC).", "RPBE single point of the defect in the perfect supercell, with a search for lower electronic states, in our DFT code (216 atoms): 26 s on one H100.", "RPBE single point of the host alone in the perfect supercell, with a search for lower electronic states, in our DFT code (216 atoms): 891 s on 16 vCPUs (AMD EPYC)."]}